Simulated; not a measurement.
{"formula": "RaCrN3", "space_group": "P2_1/m", "property": "band gap", "method": {"name": "HSE06, without phonons or spin–orbit coupling", "program": "dft", "known_error": "In our tests HSE06 and r²SCAN disagreed on which magnets are half-metals, as on Co₂MnSi and Co₂FeSi, and we have no test of one spin's gap against measurement."}, "notes": ["HSE06 exaggerates a metal's splitting of the spins, and can make a half-metal of one that really has no such gap, or no moments.", "The calculation keeps the crystal's symmetry, so it could miss a gap that needs orbitals or charges to order, or atoms to pair.", "The remaining notes are on the crystal's structure and ground state.", "Nearly all the compounds of Ra from which the hull is built are copies of like elements' compounds, so a missing competing phase is likelier than usual.", "r²SCAN can give a metal moments that are too large, or that the real one lacks, and can choose the wrong order."], "caution": "The crystal's structure or ground state is in some doubt; see the notes after the results.", "values": {"band_gap_eV": 0.0, "gap_of_one_spin_eV": 1.92}, "structure": {"cell": {"a": 4.196, "b": 5.856, "c": 6.597, "beta": 103.24}, "sites": [["Ra", "2e", 0.3882, 0.25, 0.7246], ["Cr", "2e", 0.0797, 0.25, 0.1615], ["N", "2a", 0, 0, 0], ["N", "2e", 0.4902, 0.25, 0.305], ["N", "2e", 0.8056, 0.25, 0.3561]], "relaxed_in": "r²SCAN", "starting_structure": "a guess, made by putting other elements into another crystal's structure, with its cell estimated from like compounds, by learned potentials and a fit to DFT's volumes"}, "ground_state": {"method": "r²SCAN", "program": "dft", "energy_above_hull_meV_per_atom": 26, "band_gap_eV": 0.0, "band_gap_with_spin_orbit_eV": 0.0, "magnetic_order": "ferromagnetic"}, "notes_on_the_results": {"notes": ["The valence and conduction bands overlap, by at least 0.28 eV.", "It is a half-metal in HSE06: the minority spin has a gap of 1.92 eV, with the Fermi level about 0.8 eV above the gap's lower edge.", "In r²SCAN it is a half-metal too.", "The remaining notes are on the crystal's structure and ground state.", "The ground state's bands, in r²SCAN, touch or overlap only slightly, and that functional can close a real gap."]}, "run_times": {"this_property": ["HSE06 single point with band energies, 2 runs (10 atoms, 112 k-points, bands at 9 k-points, spin-polarised): 45 to 48 s each on 32 vCPUs (Intel Xeon).", "PBEsol+U single point, 4 runs (10 atoms, 20 k-points, spin-polarised): 10 to 16 s each on 4 vCPUs (Intel Xeon), summing to 54 s.", "PBEsol+U search for the lowest filling of the orbitals (10 atoms, 20 k-points, spin-polarised, light settings): 22 s on 4 vCPUs (Intel Xeon).", "Together these used 55 vCPU-minutes."]}}